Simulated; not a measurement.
{"formula": "SrCuSbS3", "space_group": "Pbam", "property": "band gap", "method": {"name": "HSE06, without phonons or spin–orbit coupling, but for the values that name the coupling", "program": "dft", "known_error": "In our tests on 80 compounds of Cu or Ag, HSE06 missed the measured gap by 0.35 eV on average, and was usually too narrow."}, "notes": ["HSE06's band edges were sought on its k-mesh, at points where the ground state's bands lie at or near their edges, and where its own levels pointed to a narrower gap. So a place that symmetry doesn't fix is usually taken from those bands, and is only rough.", "The change that spin–orbit coupling makes to the gap is from HSE06 made self-consistent with it.", "Coordinates of k are in the reciprocal axes of the conventional cell."], "values": {"band_gap_eV": 2.01, "gap_type": "direct", "valence_top_at": "near k = (0.11, 0, 0)", "conduction_bottom_at": "near k = (0.11, 0, 0)", "least_direct_gap_eV": 2.01, "band_gap_with_spin_orbit_eV": 1.99, "least_direct_gap_with_spin_orbit_eV": 1.99}, "structure": {"cell": {"a": 11.354, "b": 12.172, "c": 8.177}, "sites": [["Sr", "4g", -0.0003, 0.1687, 0], ["Sr", "4h", 0.1697, 0.5137, 0.5], ["Cu", "8i", 0.2278, 0.3221, 0.2438], ["Sb", "4g", 0.1948, 0.5346, 0], ["Sb", "4h", 0.0088, 0.7845, 0.5], ["S", "4g", 0.243, 0.734, 0], ["S", "4h", 0.2217, 0.7547, 0.5], ["S", "8i", 0.0227, 0.3488, 0.2782], ["S", "8i", 0.163, 0.9897, 0.2164]], "relaxed_in": "r²SCAN", "starting_structure": "a guess, made by putting other elements into another crystal's structure, and relaxing or resizing it with learned potentials"}, "ground_state": {"method": "r²SCAN", "program": "dft", "energy_above_hull_meV_per_atom": 3, "band_gap_eV": 1.27, "band_gap_with_spin_orbit_eV": 1.25, "magnetic_order": "none"}, "run_times": {"this_property": ["HSE06 single point with band energies, 2 runs (48 atoms, 4 k-points): 37 s (bands at 1 k-point) and 98 s (bands at 8 k-points) on 32 vCPUs (Intel Xeon).", "HSE06+SOC single point with band energies (48 atoms, 4 k-points, bands at 1 k-point): 4.4 min on 32 vCPUs (Intel Xeon).", "Together these used 3.5 vCPU-hours."]}}